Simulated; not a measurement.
{"formula": "CrNb2Te6", "space_group": "P-1", "property": "magnetic ground state among collinear orders", "method": {"name": "r²SCAN+rVV10", "program": "dft", "known_error": "On metals of V to Ni other than oxides and halides in our tests, it told rightly whether a magnet has a net moment or is an antiferromagnet in 82 of 96, made strong magnets' net moments 14% too large on average, and gave moments to 13 of 22 that have no magnetic order. Its competing phases and elements may have used any of our builds. Put on one zero, their energies agreed within 0.13 meV per atom in nine of ten, but about one magnetic run in fifty ended in another state."}, "notes": ["The moments are spins alone, and a site's is that within a sphere whose radius is about 0.4 of its atom's shortest bond.", "A label such as Nb1 counts that element's sites, in the structure's order.", "The values with spin–orbit coupling rest on a further run, with no atom moved and the spins started along c. All the others leave it out.", "Plain r²SCAN's moments in the antiferromagnetic metals that we tested were about right where the measured ones are large, but 1 to 2 μB too high where those are about 2 μB or less. Plain r²SCAN also gives moments, small or large, to many metals that have no magnetic order."], "caution": "Some of these results are doubtful; see the notes after them.", "values": {"magnetic_order": "antiferromagnetic", "kind_of_order_is_decided_in_this_method": true, "net_moment_μB_per_formula_unit": 0.0, "site_moments_μB": {"Nb1": [0.25, -0.25], "Nb2": [0.55, -0.55], "Cr": [2.91, -2.91], "Te6": [0.07, -0.07]}, "with_spin_orbit": {"sizes_of_spin_moments_μB": {"Cr": 2.92, "Nb": {"from": 0.26, "to": 0.56}}}, "without_it_on_the_same_k_points": {"sizes_of_spin_moments_μB": {"Cr": 2.91, "Nb": {"from": 0.25, "to": 0.56}}}, "list_of_orders": [{"order": "spins opposed in none of the Cr–Cr pairs at 3.72 Å, all at 8.22 Å and all at 8.93 Å", "energy_meV_per_magnetic_atom": -4.6}, {"order": "parallel spins on Cr with Nb opposed (0.5 μB on Nb)", "energy_meV_per_magnetic_atom": 0}, {"order": "the ground state's order (spins opposed in half of the Cr–Cr pairs at 3.72 Å, none at 8.22 Å and 1/4 at 8.93 Å)", "energy_meV_per_magnetic_atom": 5.4}, {"order": "spins opposed in half of the Cr–Cr pairs at 3.72 Å, all at 8.22 Å and 1/4 at 8.93 Å (0.3 μB on only half of the Nb)", "energy_meV_per_magnetic_atom": 11.2}, {"order": "spins opposed in all of the Cr–Cr pairs at 3.72 Å, none at 8.22 Å and half at 8.93 Å (0.2 μB on Nb)", "energy_meV_per_magnetic_atom": 18.2}]}, "structure": {"cell": {"a": 7.366, "b": 8.228, "c": 8.947, "alpha": 110.06, "beta": 102.14, "gamma": 90.03}, "sites": [["Cr", "2i", 0.249, 0.006, 0.0075], ["Nb", "2i", 0.1017, 0.3491, 0.3477], ["Nb", "2i", 0.4079, 0.6519, 0.6538], ["Te", "2i", 0.0019, 0.7568, 0.9989], ["Te", "2i", 0.1666, 0.4087, 0.6784], ["Te", "2i", 0.1678, 0.918, 0.6765], ["Te", "2i", 0.3307, 0.5922, 0.3179], ["Te", "2i", 0.3338, 0.0837, 0.3365], ["Te", "2i", 0.4957, 0.7607, 0.0002]], "relaxed_in": "r²SCAN+rVV10", "starting_structure": "a guess, made by putting other elements into a known structure and scaling its cell"}, "ground_state": {"method": "r²SCAN+rVV10", "program": "dft", "energy_above_hull_meV_per_atom": 49}, "notes_on_the_results": {"notes": ["By their coarse meshes of k-points, the list's energies can be several meV off.", "The crystal's relaxation began in space group C2/m with 9 atoms in the primitive cell, and didn't keep that symmetry.", "Spins are parallel out to 3.54 Å, and opposed in all of the Cr–Cr pairs at 3.64 Å and in none at 3.73 Å. That leaves out the Nb atoms with smaller moments. The spins form (102) layers 1.5 to 1.8 Å apart, two up and two down.", "This is the lowest state found from 11 collinear starts. The list's distances and energies, per magnetic atom, are from rougher runs with fewer k-points, on the structure relaxed from parallel spins. With the two compared states relaxed and with the full k-points, this state lies 10.5 meV per magnetic atom below the state whose large Cr spins are parallel. The order that is lowest in the list ends 5.7 meV per magnetic atom above this one. The list leaves out further states, from +11.8 up. The atoms that count as magnetic here are half of the Nb and all of the Cr.", "This order ends lower than in the list, after a relaxation that strains the crystal by up to 1.0% and shifts atoms by up to 0.12 Å."]}}